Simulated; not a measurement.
{"material": "amorphous Y₃₆Si₃₄Al₃₀ oxide", "family": "silicate, aluminate and oxynitride glasses", "design": {"Al": 30, "Mg": 0, "Sr": 0, "La": 0, "Y": 36, "Sc": 0, "Ta": 0, "Ti": 0, "nitrogen": 0}, "nominal_atomic_percent": {"Y": 13.48, "Si": 12.73, "Al": 11.24, "O": 62.55}, "method": "One small cell of this glass, which a learned potential quenched from the melt. r²SCAN in the DFT code relaxed the atoms without spin, in a cell whose volume the potential had set, and HSE06 was run on the result. A gap lies between a cell's highest filled and lowest empty levels at Γ, so tail and defect states count. The formation energy is from the elements' crystals and O₂ and N₂ molecules, with no correction. The quench is many orders of magnitude faster than any real melt's, and the glass has no hydrogen or pores, so a deposited film may be denser or lighter. This composition may crystallise or unmix when it is really melted.", "check_against_measurements": "None of these values has been checked against measurements.", "atoms_in_the_cell": {"Al": 9, "O": 50, "Si": 10, "Y": 11}, "shows_crystalline_order": false, "formation_energy_ev_per_atom": -3.294, "r2scan_gap_ev": 4.569, "hse06_gap_ev": 5.644, "relaxation": {"converged": true, "steps": 5, "energy_change_ev": -0.101, "largest_force_left_ev_per_angstrom": 0.054}, "structure_from_the_learned_potential": {"cubic_cell_side_angstrom": 10.17, "positions_angstrom": {"Al": [[1.442, 9.159, 6.35], [5.761, 7.473, 0.37], [7.592, 2.481, 2.77], [1.992, 2.726, 2.542], [0.353, 6.717, 0.496], [2.208, 2.091, 5.522], [6.179, 6.085, 7.662], [6.283, 4.975, 2.169], [6.728, 8.986, 6.889]], "O": [[7.814, 2.44, 7.027], [2.566, 7.714, 6.547], [8.246, 7.779, 4.26], [5.236, 6.686, 9.039], [7.691, 5.464, 8.357], [6.739, 1.404, 9.532], [9.517, 5.602, 1.38], [4.047, 7.943, 0.904], [0.93, 7.877, 1.612], [7.891, 9.473, 8.118], [1.946, 5.908, 0.236], [4.608, 8.547, 5.124], [6.967, 3.661, 1.194], [9.342, 6.361, 6.425], [3.281, 3.039, 6.544], [7.831, 2.173, 4.56], [6.607, 5.043, 3.909], [4.452, 3.028, 8.886], [2.492, 7.706, 3.806], [5.781, 2.128, 2.993], [2.725, 2.88, 0.978], [0.128, 0.18, 0.096], [5.47, 9.653, 8.06], [0.632, 2.662, 5.401], [0.786, 1.43, 2.317], [6.875, 10.159, 5.605], [9.995, 6.865, 9.001], [3.14, 10.068, 2.546], [1.745, 1.611, 8.677], [9.823, 2.756, 0.176], [3.047, 2.408, 3.949], [4.521, 4.643, 2.204], [6.638, 8.928, 0.195], [1.353, 4.404, 2.711], [4.427, 0.432, 0.383], [0.367, 8.463, 5.106], [6.404, 6.626, 1.716], [2.497, 0.338, 5.765], [2.42, 9.34, 8.989], [0.381, 9.752, 7.571], [4.014, 5.994, 4.749], [5.5, 9.243, 2.666], [6.528, 7.309, 6.49], [2.898, 5.041, 8.137], [10.039, 5.869, 4.118], [5.438, 2.009, 5.79], [9.887, 4.344, 8.039], [8.418, 1.229, 1.83], [8.974, 3.712, 3.14], [5.305, 4.713, 6.952]], "Si": [[7.023, 1.608, 5.848], [3.404, 7.456, 5.132], [9.827, 1.41, 1.103], [4.309, 9.476, 1.564], [9.943, 4.916, 2.756], [4.012, 3.996, 7.64], [9.263, 5.861, 7.993], [1.06, 0.126, 8.913], [6.774, 9.989, 9.177], [9.514, 7.184, 4.987]], "Y": [[4.847, 3.892, 4.594], [4.903, 2.554, 0.967], [3.019, 7.163, 8.857], [3.868, 0.909, 8.365], [1.153, 9.329, 3.02], [9.138, 3.727, 5.546], [6.233, 7.376, 4.0], [2.877, 6.147, 2.249], [1.545, 3.721, 9.472], [7.967, 3.2, 9.204], [4.669, 0.455, 4.246]]}}, "structure_relaxed_by_dft": {"cubic_cell_side_angstrom": 10.17, "positions_angstrom": {"Al": [[1.444, 9.152, 6.343], [5.777, 7.501, 0.378], [7.598, 2.458, 2.771], [1.984, 2.706, 2.551], [0.336, 6.719, 0.509], [2.205, 2.094, 5.532], [6.181, 6.098, 7.67], [6.301, 4.986, 2.157], [6.713, 8.984, 6.866]], "O": [[7.815, 2.432, 7.015], [2.589, 7.731, 6.543], [8.264, 7.762, 4.287], [5.238, 6.687, 9.054], [7.685, 5.469, 8.371], [6.747, 1.387, 9.497], [9.508, 5.627, 1.414], [4.041, 7.96, 0.886], [0.95, 7.868, 1.624], [7.889, 9.466, 8.075], [1.93, 5.895, 0.23], [4.633, 8.56, 5.134], [6.973, 3.676, 1.174], [9.329, 6.363, 6.455], [3.276, 3.036, 6.56], [7.843, 2.161, 4.554], [6.607, 5.043, 3.903], [4.404, 3.042, 8.9], [2.509, 7.738, 3.806], [5.779, 2.139, 2.981], [2.722, 2.869, 0.991], [0.122, 0.185, 0.091], [5.462, 9.637, 8.046], [0.625, 2.647, 5.417], [0.76, 1.425, 2.339], [6.863, 10.162, 5.59], [9.966, 6.882, 9.023], [3.11, 10.087, 2.538], [1.735, 1.594, 8.647], [9.852, 2.756, 0.183], [3.044, 2.414, 3.958], [4.532, 4.634, 2.205], [6.669, 8.934, 0.168], [1.348, 4.401, 2.697], [4.423, 0.453, 0.4], [0.38, 8.434, 5.107], [6.379, 6.645, 1.738], [2.479, 0.33, 5.729], [2.418, 9.333, 9.032], [0.395, 9.723, 7.575], [4.041, 6.03, 4.706], [5.466, 9.248, 2.651], [6.531, 7.298, 6.483], [2.903, 5.064, 8.124], [10.035, 5.846, 4.142], [5.457, 2.03, 5.752], [9.885, 4.346, 8.069], [8.406, 1.222, 1.798], [8.974, 3.704, 3.143], [5.303, 4.721, 6.963]], "Si": [[7.027, 1.604, 5.837], [3.427, 7.48, 5.125], [9.83, 1.41, 1.106], [4.274, 9.49, 1.562], [9.948, 4.908, 2.769], [4.009, 4.002, 7.637], [9.26, 5.854, 8.018], [1.065, 0.115, 8.914], [6.788, 9.974, 9.135], [9.522, 7.161, 5.013]], "Y": [[4.854, 3.899, 4.565], [4.915, 2.583, 0.978], [3.026, 7.165, 8.883], [3.868, 0.881, 8.414], [1.137, 9.334, 3.033], [9.125, 3.717, 5.527], [6.253, 7.378, 3.981], [2.865, 6.156, 2.273], [1.572, 3.698, 9.471], [7.989, 3.173, 9.185], [4.656, 0.451, 4.245]]}}, "run_times": ["a learned potential's quench at 7 K/ps in LAMMPS, 4 melts to a run, 4 runs (398 to 403 atoms): 4,131 to 4,655 s each on 4 vCPUs (AMD EPYC).", "a learned potential's quench of 6 small cells in LAMMPS (80 atoms): 230 s on 4 vCPUs (AMD EPYC).", "r²SCAN relaxation, 6 runs (80 to 83 atoms): 24 to 59 s each on 16 vCPUs (AMD EPYC, Intel Xeon).", "r²SCAN single point, 6 runs (80 to 83 atoms): 7 to 15 s each on 16 vCPUs (AMD EPYC, Intel Xeon).", "HSE06 single point, 6 runs (80 to 83 atoms): 12 to 36 s each on 16 vCPUs (AMD EPYC, Intel Xeon)."]}